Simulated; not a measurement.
{"formula": "Fr2NbBr4Cl2", "space_group": "I4/mmm", "property": "magnetic ordering temperature, exchange couplings and magnons", "method": {"name": "r²SCAN+rVV10 fit to collinear orders' energies, with a classical Monte Carlo", "program": "The DFT code and UppASD 6.0.2", "known_error": "On insulators in our tests, it came within a quarter of the measured ordering temperature for 8 of 17, and was mostly too high."}, "notes": ["The couplings are from the energies of collinear orders, with the relaxed crystal held. 10 runs were made, in cells of up to 36 atoms. The k-meshes have 16 to 36 points.", "The Curie–Weiss temperature is much rougher than an ordering temperature, and can have the wrong sign where couplings compete.", "A coupling's neighbours are the number of such pairs that an atom of its first site has, on average.", "With the same couplings, quantum spins S would have mean-field and Curie–Weiss temperatures (S + 1)/S times as large as these classical ones.", "The values leave out spin–orbit coupling.", "The remaining notes are on the crystal's structure and ground state.", "Nearly all the compounds of Fr from which the hull is built are copies of like elements' compounds, so a missing competing phase is likelier than usual.", "Without a U, the gap in r²SCAN+rVV10 of a compound with moments on an open d shell can be several times too narrow.", "r²SCAN+rVV10 can choose the wrong magnetic order, or give one to a crystal that really has none."], "caution": "Some of these results are doubtful; see the notes after them.", "structure": {"cell": {"a": 7.677, "c": 10.427}, "sites": [["Fr", "4d", 0, 0.5, 0.25], ["Nb", "2a", 0, 0, 0], ["Br", "8h", 0.2403, 0.2403, 0], ["Cl", "4e", 0, 0, 0.229]], "relaxed_in": "r²SCAN+rVV10", "starting_structure": "a guess, made by putting other elements into another crystal's structure, with its cell estimated from like compounds, by learned potentials and a fit to DFT's volumes"}, "values": {"neel_temperature_K": 6.6, "mean_field_temperature_K": 16, "curie_weiss_temperature_K": -15, "model_keeps_the_order": true, "magnon_bandwidth_meV": 8.4, "fastest_magnon_speed_km_per_s": 6.8, "mean_spins_with_what_they_induce_μB": {"Nb": 1.0}, "chief_couplings": [{"pair": "Nb–Nb", "distance_Å": 7.53, "neighbours": 8, "spins": "half opposed", "J_meV": 0.02}, {"pair": "Nb–Nb", "distance_Å": 7.68, "neighbours": 4, "spins": "opposed", "J_meV": -1.04}]}, "ground_state": {"method": "r²SCAN+rVV10", "program": "dft", "energy_above_hull_meV_per_atom": 0, "magnetic_order": "antiferromagnetic"}, "notes_on_the_results": {"notes": ["They are fitted to E = −Σ J e·e over pairs of unit vectors, so a positive J favours parallel spins. There are 2 couplings, out to 7.7 Å, which take in those of longer bonds. The fit misses the energies by 0.01 meV per spin, where those energies span 4.2 meV per spin.", "All of one atom's couplings add up to: Nb +4.14 meV. In such a sum each counts as positive where it favours this order. In the model, parallel spins lie 4.1 meV per spin above this order, with the structure held.", "In the model this order is stable against every small turn, so no spiral, canting or other order lies lower.", "In one direction its order has next to no stiffness, since its layers or chains are hardly coupled or since couplings cancel, and a lone layer or chain of such spins never quite orders. So the Monte Carlo's figure is only an estimate: the temperature at which the order spreads across the finite sample that was simulated, or across one of its layers. Whether and where the real crystal orders would depend on its anisotropy and on quantum fluctuations, which are left out.", "The magnons are from linear spin-wave theory without anisotropy. The long waves' speed in the slowest direction couldn't be settled."]}, "run_times": {"this_property": ["r²SCAN+rVV10 single point, 10 runs (spin-polarised): from 23 s (18 atoms, 32 k-points) to 2.9 min (36 atoms, 16 k-points) on 16 vCPUs, summing to 13 min.", "UppASD, classical Heisenberg Monte Carlo temperature scan with the model's ground state and spin waves (2 spins and 12 couplings per cell, supercells of some thousands of spins): 39 s on 16 vCPUs (AMD EPYC).", "Together these used 3.7 vCPU-hours."]}}